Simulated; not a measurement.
{"material": "Ia-3 Sc₂O₃(100) on F-43m GaN(100)", "family": "junctions of semiconductors and insulators", "design": {"substrate": "GaN F-43m", "film": "Sc2O3", "fit": 1}, "method": "One abrupt interface between two stoichiometric slabs in vacuum, at 0 K, with the film strained to the substrate. Indices are on the axes of each space group's standard setting. Each crystal was relaxed beforehand in r²SCAN+rVV10 in VASP. The learned potential PET-MAD ranked its faces and endings, and with D3 chose the arrangement, and but for magnetic metals and some other magnets set the film's thinning and inner displacements and each slab's far face, which DFT holds as they are. r²SCAN+rVV10 in our DFT code (PAW, 480 eV, dipole correction) relaxed up to 6 Å on each side of the interface, and the same atoms of each slab alone, for up to three pairs of endings. The values are those of the pair with the highest work of separation less the cost of its two cuts, which is the potential's less what the bare slabs gain in DFT. Band edges are those of the unstrained bulk crystals in HSE06, plus any spin–orbit shift from r²SCAN in VASP, lined up by the atoms' potentials in each slab's middle, and followed to the interface along any field there.", "check_against_measurements": {"summary": "The valence offsets were compared with published measurements on 103 pairs, whatever face was measured, and the conduction offsets on 40, many of them derived from measured gaps. They were 0.91 and 0.93 eV off (root mean square). Half of the valence offsets were within 0.38 eV, but 19 missed by over 1 eV, and the worst by 3.9 eV. Sorted afterwards, those with a face that is said to be made neutral by a partly filled plane, or with a warning of a field, did no better than predicting no change, and those with a gap of over 6 eV were about 1.2 eV off. The work and the dipole are unchecked. About a fifth of the library was added after this comparison: most of its magnets, ordered alloys and semimetals, every crystal of over 24 atoms, and those with Pr, Nd or a noble gas.", "properties": {"valence offset": {"bar": "missed, with a mean error in a change of 0.92 eV, against a bar of 0.35 and 1.76 for predicting no change", "least_change_taken_as_resolved": "0.95 eV"}, "conduction offset": {"bar": "missed, with a mean error in a change of 0.70 eV, against a bar of 0.35 and 1.42 for predicting no change", "least_change_taken_as_resolved": "0.95 eV"}}}, "known_limit": "Our DFT code often warns that a k-mesh, which is shifted off Γ, lacks the crystal's symmetry. For 107 bulk crystals with that warning, the HSE06 gaps were within 0.1 eV of VASP's. Its effect on the slabs is untested.", "warnings": ["Only those faces of Sc₂O₃ that have small cells were tried, so it may have one of lower energy.", "Nothing tests how far the two crystals would react in time, or whether this interface could be grown. Other faces, endings or oxygen contents can give very different values."], "caution": "Some of these results are doubtful; see the notes after them.", "substrate": {"formula": "GaN", "space_group": "F-43m", "lattice_lengths_A": [4.497, 4.497, 4.497], "face": "(100)", "cells_in_the_ending": 2, "outer_planes_before_relaxing": "Ga, N₂ at 1.1 Å, Ga₂ at 2.2 Å", "on_the_relaxed_bare_face": "each element's outermost atom lies at a depth of 0.0 Å for Ga and 0.6 Å for N", "hse06_gap_eV": 3.0, "r2scan_rvv10_gap_without_spin_orbit_coupling_eV": 2.14, "spin_orbit_coupling_included": true, "bare_ionisation_energy_eV": 5.44, "bare_electron_affinity_eV": 2.44}, "film": {"formula": "Sc2O3", "space_group": "Ia-3", "lattice_lengths_A": [9.841, 9.841, 9.841], "face": "(100)", "cells_in_the_ending": 1, "outer_planes_before_relaxing": "O, Sc₂ at 1.2 Å, Sc₂ at 1.5 Å, O₇ at 2.3 Å (the cut goes through a plane of O₈, and leaves it partly filled, with O)", "on_the_relaxed_bare_face": "each element's outermost atom lies at a depth of 0.0 Å for O and 1.2 Å for Sc", "note": "The lattice lengths are the unstrained crystal's, and the bare levels the strained film's.", "hse06_gap_eV": 5.69, "r2scan_rvv10_gap_without_spin_orbit_coupling_eV": 4.42, "spin_orbit_coupling_included": false, "bare_ionisation_energy_eV": 6.44, "bare_electron_affinity_eV": 0.76}, "fit": "1 cell of Sc₂O₃(100) on 10 of GaN(100), with [001] along [02-1], in 101.1 Å² and 340 atoms; the film is strained by +2.2% and +2.2% in the plane and −1.9% along its normal", "values": {"valence_offset_eV": -1.99, "conduction_offset_eV": 0.69, "work_of_separation_J_per_m2": 2.89, "shortest_distance_across_A": 1.81, "interface_dipole_eV": -0.99, "alignment": "straddling (type I), with the lower conduction edge in GaN and the higher valence edge in GaN"}, "standard_errors": {}, "definitions": {"valence_offset_eV": "The film's valence edge less the substrate's.", "conduction_offset_eV": "The film's conduction edge less the substrate's.", "work_of_separation_J_per_m2": "The energy to part the interface into two relaxed slabs, with the film still strained.", "shortest_distance_across_A": "The shortest distance between an atom of the substrate and one of the film.", "interface_dipole_eV": "How far joining raises the film's levels against the substrate's, from where a common vacuum level puts them."}, "search": ["the learned potential PET-MAD, with D3's dispersion, relaxed 128 placings of 4 pairs of endings, and has a work of separation of 2.88 J/m² for this one", "GaN(100) is made neutral by a partly filled outer plane, and ends, before relaxing and in 2 cells of its face, in Ga, N₂ at 1.1 Å, Ga₂ at 2.2 Å", "Sc₂O₃ ends, before relaxing and in one cell of its face, in O, Sc₂ at 1.2 Å, Sc₂ at 1.5 Å, O₇ at 2.3 Å (the cut goes through a plane of O₈, and leaves it partly filled, with O)"], "other_endings": ["in the same DFT with GaN ending in N, Ga₂ at 1.1 Å, N₂ at 2.2 Å and Sc₂O₃ ending in O₂, Sc₂ at 1.2 Å, Sc₂ at 1.5 Å, O₆ at 2.3 Å (the cut goes through a plane of O₈, and leaves it partly filled, with O₂), which ranks 0.78 J/m² behind: valence offset −0.56 eV, conduction offset +2.13 eV, dipole −1.84 eV and work of separation 2.37 J/m², with a bare ionisation energy of 9.23 eV for GaN, a bare ionisation energy of 7.95 eV for Sc₂O₃ and O–Ga nearest across (its joined cell's furthest atom, of O, moved 2.50 Å; less sure, for states deep in a bare slab's gap, a rearranged joined cell and the start of a reaction or of mixing)", "in the same DFT with Sc₂O₃ ending in O₂, Sc₂ at 1.2 Å, Sc₂ at 1.5 Å, O₆ at 2.3 Å (the cut goes through a plane of O₈, and leaves it partly filled, with O₂), which ranks 0.98 J/m² behind: valence offset −2.19 eV, conduction offset +0.49 eV, dipole +0.32 eV and work of separation 1.80 J/m², with a bare ionisation energy of 7.95 eV for Sc₂O₃ and O–Ga nearest across (its joined cell's furthest atom, of Ga, moved 2.93 Å; less sure, for a rearranged joined cell and the start of a reaction or of mixing)"], "bonding": "shortest distance across 1.81 Å (O–Ga, the film's atom first); contacts within 1.17 times their covalent radii and 0.7 Å of both atoms' shortest: O–Ga 6.9 per nm² at 1.81–2.08 Å, Sc–N 5.9 per nm² at 1.97–2.36 Å", "structure": {"cell_A": [[-3.18, 9.539, 0.0], [-9.539, -3.18, 0.0], [0.0, 0.0, 53.76]], "symbols": "Ga N N Ga Ga N N Ga Ga N N Ga Ga N N Ga Ga N N Ga Ga N N Ga Ga N N Ga Ga N N Ga Ga N N Ga Ga N N Ga Ga N N Ga Ga N N Ga Ga N N Ga Ga N N Ga Ga N N Ga Ga N N Ga Ga N N Ga Ga N N Ga Ga N N Ga Ga N N Ga Ga N N Ga Ga N N Ga Ga N N Ga Ga N N Ga Ga N N Ga Ga N N Ga Ga N N Ga Ga N N Ga Ga N N Ga Ga N N Ga Ga N N Ga Ga N N Ga Ga N N Ga Ga N N Ga Ga N N Ga Ga N N Ga Ga N N Ga Ga N N Ga Ga N N Ga Ga N N Ga Ga N N Ga Ga N N Ga Ga N N Ga Ga N N Ga Ga N N Ga O Sc Sc Sc Sc O O O O O O O O O O O Sc Sc Sc Sc Sc Sc Sc Sc O O O O O O O O O O O O Sc Sc Sc Sc Sc Sc Sc Sc O O O O O O O O O O O O Sc Sc Sc Sc Sc Sc Sc Sc O O O O O O O O O O O O Sc Sc Sc Sc Sc Sc Sc Sc O O O O O O O O O O O O Sc Sc Sc Sc Sc Sc Sc Sc O O O O O O O O O O O O Sc Sc Sc Sc Sc Sc Sc Sc O O O O O O O O O O O O Sc Sc Sc Sc Sc Sc Sc Sc O O O O O O O O O O O Sc Sc Sc Sc O", "substrate_atoms": 180, "positions_from_the_learned_potential_A": [[-7.95, 4.77, 6.8], [-6.44, 1.59, 7.36], [-6.28, 4.77, 7.37], [-9.54, 3.18, 8.5], [-6.36, 3.18, 8.5], [-4.77, 3.18, 9.63], [-7.95, 3.18, 9.63], [-4.77, 1.59, 10.75], [-4.77, 4.77, 10.75], [-6.36, 1.59, 11.87], [-6.36, 4.77, 11.87], [-3.18, 3.18, 12.99], [-6.36, 3.18, 12.99], [-4.77, 3.18, 14.11], [-7.95, 3.18, 14.11], [-7.95, 4.77, 15.24], [-7.95, 1.59, 15.24], [-6.36, 1.59, 16.36], [-6.36, 4.77, 16.36], [-9.54, 3.18, 17.49], [-6.36, 3.18, 17.49], [-4.77, 3.18, 18.61], [-7.95, 3.18, 18.61], [-4.77, 1.59, 19.74], [-4.77, 4.77, 19.74], [-6.35, 1.58, 20.87], [-6.36, 4.77, 20.85], [-9.51, 3.16, 21.95], [-6.33, 3.18, 21.98], [-4.75, 3.26, 23.12], [-7.92, 3.11, 23.08], [-7.92, 4.69, 24.16], [-7.85, 1.55, 24.31], [-6.3, 1.73, 25.5], [-6.41, 4.85, 25.43], [-6.93, 3.35, 26.52], [-7.95, -1.59, 6.8], [-9.62, 4.77, 7.36], [-6.28, -1.59, 7.37], [-9.54, -3.18, 8.5], [-9.54, 6.36, 8.5], [-7.95, 6.36, 9.63], [-11.13, 6.36, 9.63], [-7.95, 4.77, 10.75], [-4.77, -1.59, 10.75], [-9.54, 4.77, 11.87], [-6.36, -1.59, 11.87], [-6.36, 6.36, 12.99], [-9.54, 6.36, 12.99], [-7.95, 6.36, 14.11], [-11.13, 6.36, 14.11], [-7.95, -1.59, 15.24], [-11.13, 4.77, 15.24], [-9.54, 4.77, 16.36], [-6.36, -1.59, 16.36], [0.0, 0.0, 17.49], [-9.54, 6.36, 17.49], [-7.95, 6.36, 18.61], [-11.13, 6.36, 18.61], [-7.95, 4.77, 19.74], [-7.95, 7.95, 19.74], [-9.54, 4.77, 20.84], [-6.35, -1.58, 20.84], [-0.07, 0.04, 21.94], [-9.53, 6.38, 21.94], [-7.98, 6.31, 23.09], [-11.16, 6.45, 22.98], [-7.92, -1.68, 24.33], [-11.24, 4.86, 23.93], [-9.88, 4.38, 25.15], [-6.3, -2.01, 25.42], [-9.45, 5.67, 26.32], [-11.13, 1.59, 6.8], [-9.62, -1.59, 7.36], [-9.46, 1.59, 7.37], [-3.18, 3.18, 8.5], [-9.54, 0.0, 8.5], [-7.95, 0.01, 9.63], [-1.59, 3.18, 9.63], [-7.95, -1.59, 10.75], [-7.95, 1.59, 10.75], [-9.54, -1.59, 11.87], [-9.54, 1.59, 11.87], [-6.36, -0.0, 12.99], [-9.54, -0.0, 12.99], [-7.95, -0.0, 14.11], [-1.59, 3.18, 14.11], [-1.59, 4.77, 15.24], [-1.59, 1.59, 15.24], [-9.54, -1.59, 16.36], [-9.54, 1.59, 16.36], [-3.18, 3.18, 17.49], [-9.54, 0.0, 17.49], [-7.95, -0.0, 18.61], [-1.59, 3.18, 18.61], [-7.95, -1.59, 19.74], [-7.95, 1.59, 19.74], [-9.54, -1.57, 20.83], [-9.53, 1.57, 20.86], [-3.17, 3.19, 21.98], [-9.49, -0.02, 22.01], [-7.9, -0.07, 23.18], [-1.57, 3.16, 23.06], [-11.02, 1.58, 24.13], [-1.71, 1.61, 24.26], [-9.61, -1.68, 25.42], [-9.47, 1.52, 25.28], [-9.62, -0.01, 26.26], [-4.77, 7.95, 6.8], [-3.26, 4.77, 7.36], [-3.1, 7.95, 7.37], [-6.36, 6.36, 8.5], [-3.18, 6.36, 8.5], [-11.13, 3.18, 9.63], [-4.77, 6.36, 9.63], [-11.13, 1.59, 10.75], [-11.13, 4.77, 10.75], [-3.18, 4.77, 11.87], [-3.18, 7.95, 11.87], [-9.54, 3.18, 12.99], [-3.18, 6.36, 12.99], [-11.13, 3.18, 14.11], [-4.77, 6.36, 14.11], [-4.77, 7.95, 15.24], [-4.77, 4.77, 15.24], [-3.18, 4.77, 16.36], [-3.18, 7.95, 16.36], [-6.36, 6.36, 17.49], [-3.18, 6.36, 17.49], [-11.13, 3.18, 18.61], [-4.77, 6.36, 18.61], [-1.59, 4.77, 19.74], [-11.13, 4.77, 19.74], [-3.19, 4.75, 20.83], [-3.19, 7.96, 20.85], [-6.36, 6.35, 22.0], [-3.22, 6.34, 21.93], [-11.16, 3.17, 22.97], [-4.76, 6.37, 23.11], [-4.82, 7.96, 24.25], [-4.71, 4.83, 24.33], [-2.96, 5.07, 25.35], [-3.16, 8.1, 25.38], [-11.54, 3.54, 26.05], [-4.77, 1.59, 6.8], [-6.44, 7.95, 7.36], [-3.1, 1.59, 7.37], [-6.36, 0.0, 8.5], [-3.18, 0.0, 8.5], [-1.59, 0.01, 9.63], [-4.77, -0.0, 9.63], [-4.77, 7.95, 10.75], [-1.59, 1.59, 10.75], [-6.36, 7.95, 11.87], [-3.18, 1.59, 11.87], [-3.18, 9.54, 12.99], [-3.18, -0.0, 12.99], [-1.59, -0.0, 14.11], [-4.77, -0.0, 14.11], [-4.77, 1.59, 15.24], [-7.95, 7.95, 15.24], [-6.36, 7.95, 16.36], [-3.18, 1.59, 16.36], [-6.36, -0.0, 17.49], [-3.18, 0.0, 17.49], [-1.59, 0.0, 18.61], [-4.77, 0.0, 18.61], [-4.77, 7.95, 19.74], [-1.59, 1.59, 19.74], [-6.37, 7.94, 20.87], [-3.19, 1.58, 20.87], [-6.35, -0.01, 22.01], [-3.21, -0.01, 22.01], [-1.6, 0.02, 23.11], [-4.8, -0.01, 23.16], [-4.77, 1.65, 24.22], [-7.91, 7.9, 24.29], [-6.35, 7.87, 25.32], [-3.21, 1.8, 25.38], [-0.54, -0.07, 26.61], [-8.9, 3.8, 46.96], [-8.72, -0.26, 45.78], [-10.32, 4.38, 45.79], [-1.04, -0.07, 45.44], [-7.52, 3.38, 45.61], [-11.7, 5.86, 45.33], [-6.51, 5.0, 44.96], [-8.59, 1.46, 45.04], [-2.81, 0.64, 45.03], [-7.17, -0.88, 44.93], [-11.35, 3.03, 44.85], [-3.31, 3.62, 44.83], [-6.05, 2.35, 44.55], [-4.75, 7.97, 44.37], [-8.96, 4.09, 44.3], [-9.91, -1.42, 44.75], [-9.87, 2.32, 43.56], [-4.95, 3.97, 43.88], [-3.27, -0.66, 43.56], [-8.04, -2.38, 43.65], [-2.31, 2.39, 43.83], [-7.73, 5.52, 43.48], [-3.08, 7.14, 43.56], [-6.83, 0.81, 43.63], [-4.2, 5.7, 42.72], [-5.06, 0.15, 42.75], [-10.57, 0.57, 42.74], [-9.63, 6.27, 42.78], [-2.34, 0.57, 42.35], [-12.31, 5.8, 42.44], [-8.14, 1.89, 42.36], [-6.6, 4.42, 42.3], [-7.62, -0.83, 42.27], [-3.66, 2.99, 42.26], [-11.16, 3.28, 42.17], [-7.08, 7.18, 42.41], [-5.77, -1.57, 41.6], [-2.64, 4.67, 41.57], [-5.63, 5.98, 41.23], [-10.66, 5.09, 41.23], [-9.07, 0.31, 41.25], [-4.06, 1.27, 41.23], [-7.36, 3.14, 40.87], [-0.99, -0.0, 40.89], [-5.49, 2.37, 40.22], [-9.52, -1.46, 40.22], [-5.21, 7.77, 40.22], [-9.23, 3.93, 40.22], [-10.78, 1.0, 40.1], [-3.94, 5.31, 40.1], [-5.04, -0.35, 40.1], [-9.69, 6.66, 40.1], [-12.14, 5.38, 39.72], [-8.06, 1.44, 39.72], [-2.59, 0.93, 39.72], [-6.67, 4.86, 39.72], [-3.39, -0.82, 38.83], [-8.16, -2.41, 38.83], [-9.75, 2.36, 38.83], [-4.98, 3.95, 38.83], [-8.49, 5.43, 38.83], [-1.46, 2.47, 38.83], [-6.23, 0.88, 38.83], [-3.72, 7.02, 38.83], [-7.36, -0.66, 37.94], [-11.44, 3.27, 37.94], [-7.37, 6.97, 37.94], [-3.29, 3.03, 37.94], [-8.71, 3.72, 37.56], [-6.01, 2.59, 37.56], [-4.92, 8.25, 37.56], [-9.8, -1.94, 37.56], [-4.46, 5.52, 37.44], [-9.98, 6.18, 37.44], [-4.74, 0.13, 37.44], [-10.26, 0.78, 37.44], [-2.59, 4.74, 36.77], [-5.77, -1.61, 36.77], [-8.84, -0.37, 36.42], [-4.3, 1.91, 36.42], [-5.89, 6.67, 36.42], [-10.43, 4.4, 36.42], [-1.0, -0.03, 36.07], [-7.36, 3.15, 36.07], [-11.85, 5.55, 35.39], [-6.34, 4.9, 35.39], [-8.39, 1.41, 35.39], [-2.87, 0.75, 35.39], [-7.6, 7.36, 35.27], [-7.12, -1.05, 35.27], [-11.4, 2.83, 35.27], [-3.33, 3.48, 35.27], [-5.78, 2.2, 34.89], [-4.88, 7.8, 34.9], [-8.95, 4.11, 34.89], [-9.85, -1.49, 34.89], [-9.75, 2.36, 34.0], [-4.98, 3.95, 34.0], [-3.39, -0.82, 34.0], [-8.16, -2.41, 34.0], [-2.13, 2.25, 34.0], [-7.82, 5.65, 34.0], [-3.05, 7.24, 34.0], [-6.9, 0.66, 34.0], [-4.18, 5.69, 33.11], [-5.08, 0.09, 33.11], [-10.55, 0.61, 33.11], [-9.65, 6.21, 33.11], [-2.35, 0.54, 32.73], [-12.37, 5.77, 32.73], [-8.1, 1.89, 32.74], [-6.63, 4.42, 32.74], [-7.64, -0.84, 32.61], [-3.62, 3.0, 32.61], [-11.1, 3.31, 32.61], [-7.08, 7.14, 32.61], [-5.78, -1.63, 31.95], [-2.61, 4.75, 31.96], [-5.66, 6.01, 31.63], [-10.67, 5.08, 31.58], [-9.09, 0.32, 31.62], [-4.09, 1.2, 31.64], [-7.43, 3.18, 31.26], [-1.01, -0.07, 31.27], [-5.59, 2.37, 30.7], [-9.58, -1.46, 30.65], [-5.21, 7.75, 30.52], [-9.3, 3.9, 30.36], [-10.8, 1.04, 30.4], [-3.94, 5.33, 30.47], [-5.01, -0.36, 30.48], [-9.7, 6.64, 30.49], [-12.13, 5.31, 30.09], [-8.14, 1.49, 30.07], [-2.6, 0.87, 30.13], [-6.71, 4.91, 30.13], [-3.34, -0.81, 29.18], [-8.19, -2.35, 29.24], [-9.8, 2.26, 29.13], [-5.04, 3.94, 29.32], [-8.49, 5.46, 29.16], [-1.49, 2.33, 29.22], [-6.29, 0.9, 29.32], [-3.74, 7.02, 29.14], [-7.32, -0.64, 28.49], [-11.5, 3.13, 27.94], [-7.47, 7.07, 28.19], [-3.41, 2.9, 28.38], [-6.1, 2.66, 28.08], [-4.84, 8.2, 27.82], [-0.36, 1.0, 28.11], [-4.58, 5.41, 27.9], [-10.08, 6.3, 27.91], [-4.72, 0.18, 27.96], [-10.38, 0.6, 27.83], [-2.82, 4.49, 27.29], [-5.89, -1.36, 27.33], [-4.51, 1.78, 26.88], [-6.0, 6.61, 26.79], [-8.33, 4.27, 27.48]], "relaxed_positions_A": [[-7.95, 4.77, 6.8], [-6.44, 1.59, 7.36], [-6.28, 4.77, 7.37], [-9.54, 3.18, 8.5], [-6.36, 3.18, 8.5], [-4.77, 3.18, 9.63], [-7.95, 3.18, 9.63], [-4.77, 1.59, 10.75], [-4.77, 4.77, 10.75], [-6.36, 1.59, 11.87], [-6.36, 4.77, 11.87], [-3.18, 3.18, 12.99], [-6.36, 3.18, 12.99], [-4.77, 3.18, 14.11], [-7.95, 3.18, 14.11], [-7.95, 4.77, 15.24], [-7.95, 1.59, 15.24], [-6.36, 1.59, 16.36], [-6.36, 4.77, 16.36], [-9.54, 3.18, 17.49], [-6.36, 3.18, 17.49], [-4.77, 3.18, 18.61], [-7.95, 3.18, 18.61], [-4.77, 1.59, 19.74], [-4.77, 4.77, 19.74], [-6.35, 1.6, 20.87], [-6.36, 4.78, 20.86], [-9.5, 3.17, 21.96], [-6.34, 3.2, 22.0], [-4.76, 3.26, 23.14], [-7.92, 3.15, 23.11], [-7.94, 4.69, 24.26], [-7.84, 1.57, 24.29], [-6.3, 1.68, 25.52], [-6.45, 4.78, 25.56], [-6.95, 3.2, 26.61], [-7.95, -1.59, 6.8], [-9.62, 4.77, 7.36], [-6.28, -1.59, 7.37], [-9.54, -3.18, 8.5], [-9.54, 6.36, 8.5], [-7.95, 6.36, 9.63], [-11.13, 6.36, 9.63], [-7.95, 4.77, 10.75], [-4.77, -1.59, 10.75], [-9.54, 4.77, 11.87], [-6.36, -1.59, 11.87], [-6.36, 6.36, 12.99], [-9.54, 6.36, 12.99], [-7.95, 6.36, 14.11], [-11.13, 6.36, 14.11], [-7.95, -1.59, 15.24], [-11.13, 4.77, 15.24], [-9.54, 4.77, 16.36], [-6.36, -1.59, 16.36], [0.0, 0.0, 17.49], [-9.54, 6.36, 17.49], [-7.95, 6.36, 18.61], [-11.13, 6.36, 18.61], [-7.95, 4.77, 19.74], [-7.95, 7.95, 19.74], [-9.53, 4.77, 20.85], [-6.35, -1.58, 20.85], [-0.07, 0.03, 21.93], [-9.51, 6.37, 21.95], [-7.98, 6.31, 23.14], [-11.16, 6.45, 22.99], [-7.98, -1.6, 24.23], [-11.25, 4.83, 23.91], [-9.84, 4.44, 25.2], [-6.38, -1.79, 25.37], [-9.85, 6.02, 26.04], [-11.13, 1.59, 6.8], [-9.62, -1.59, 7.36], [-9.46, 1.59, 7.37], [-3.18, 3.18, 8.5], [-9.54, 0.0, 8.5], [-7.95, 0.01, 9.63], [-1.59, 3.18, 9.63], [-7.95, -1.59, 10.75], [-7.95, 1.59, 10.75], [-9.54, -1.59, 11.87], [-9.54, 1.59, 11.87], [-6.36, 0.0, 12.99], [-9.54, 0.0, 12.99], [-7.95, 0.0, 14.11], [-1.59, 3.18, 14.11], [-1.59, 4.77, 15.24], [-1.59, 1.59, 15.24], [-9.54, -1.59, 16.36], [-9.54, 1.59, 16.36], [-3.18, 3.18, 17.49], [-9.54, 0.0, 17.49], [-7.95, 0.0, 18.61], [-1.59, 3.18, 18.61], [-7.95, -1.59, 19.74], [-7.95, 1.59, 19.74], [-9.54, -1.57, 20.83], [-9.53, 1.58, 20.85], [-3.19, 3.19, 21.98], [-9.51, 0.0, 21.98], [-7.92, -0.02, 23.13], [-1.58, 3.16, 23.05], [-11.04, 1.57, 24.13], [-1.7, 1.61, 24.23], [-9.61, -1.67, 25.39], [-9.48, 1.55, 25.27], [-9.57, -0.0, 26.22], [-4.77, 7.95, 6.8], [-3.26, 4.77, 7.36], [-3.1, 7.95, 7.37], [-6.36, 6.36, 8.5], [-3.18, 6.36, 8.5], [-11.13, 3.18, 9.63], [-4.77, 6.36, 9.63], [-11.13, 1.59, 10.75], [-11.13, 4.77, 10.75], [-3.18, 4.77, 11.87], [-3.18, 7.95, 11.87], [-9.54, 3.18, 12.99], [-3.18, 6.36, 12.99], [-11.13, 3.18, 14.11], [-4.77, 6.36, 14.11], [-4.77, 7.95, 15.24], [-4.77, 4.77, 15.24], [-3.18, 4.77, 16.36], [-3.18, 7.95, 16.36], [-6.36, 6.36, 17.49], [-3.18, 6.36, 17.49], [-11.13, 3.18, 18.61], [-4.77, 6.36, 18.61], [-1.59, 4.77, 19.74], [-11.13, 4.77, 19.74], [-3.19, 4.75, 20.83], [-3.19, 7.95, 20.85], [-6.37, 6.34, 22.02], [-3.23, 6.33, 21.95], [-11.15, 3.16, 22.98], [-4.77, 6.35, 23.15], [-4.83, 7.96, 24.27], [-4.72, 4.81, 24.38], [-2.95, 5.07, 25.38], [-3.11, 8.1, 25.39], [-11.47, 3.53, 26.09], [-4.77, 1.59, 6.8], [-6.44, 7.95, 7.36], [-3.1, 1.59, 7.37], [-6.36, 0.0, 8.5], [-3.18, 0.0, 8.5], [-1.59, 0.01, 9.63], [-4.77, -0.0, 9.63], [-4.77, 7.95, 10.75], [-1.59, 1.59, 10.75], [-6.36, 7.95, 11.87], [-3.18, 1.59, 11.87], [-3.18, 9.54, 12.99], [-3.18, 0.0, 12.99], [-1.59, 0.0, 14.11], [-4.77, 0.0, 14.11], [-4.77, 1.59, 15.24], [-7.95, 7.95, 15.24], [-6.36, 7.95, 16.36], [-3.18, 1.59, 16.36], [-6.36, 0.0, 17.49], [-3.18, 0.0, 17.49], [-1.59, 0.0, 18.61], [-4.77, 0.0, 18.61], [-4.77, 7.95, 19.74], [-1.59, 1.59, 19.74], [-6.37, 7.94, 20.88], [-3.19, 1.58, 20.87], [-6.35, -0.0, 21.99], [-3.21, -0.01, 22.0], [-1.6, 0.0, 23.11], [-4.79, 0.0, 23.15], [-4.78, 1.64, 24.23], [-7.9, 7.93, 24.27], [-6.37, 7.87, 25.36], [-3.19, 1.78, 25.35], [-0.51, -0.06, 26.61], [-8.77, 3.75, 46.96], [-8.59, -0.32, 45.79], [-10.19, 4.32, 45.8], [-0.92, -0.12, 45.44], [-7.39, 3.33, 45.61], [-11.57, 5.8, 45.33], [-6.38, 4.95, 44.96], [-8.46, 1.4, 45.04], [-2.69, 0.59, 45.04], [-7.04, -0.94, 44.94], [-11.23, 2.98, 44.86], [-3.18, 3.57, 44.84], [-5.92, 2.3, 44.55], [-4.63, 7.92, 44.38], [-8.83, 4.03, 44.31], [-9.78, -1.48, 44.76], [-9.74, 2.27, 43.56], [-4.83, 3.92, 43.89], [-3.14, -0.71, 43.56], [-7.92, -2.43, 43.65], [-2.19, 2.34, 43.84], [-7.6, 5.46, 43.48], [-2.95, 7.08, 43.57], [-6.71, 0.75, 43.64], [-4.07, 5.65, 42.72], [-4.93, 0.09, 42.76], [-10.44, 0.52, 42.75], [-9.5, 6.22, 42.79], [-2.22, 0.52, 42.35], [-12.19, 5.75, 42.45], [-8.01, 1.83, 42.37], [-6.48, 4.37, 42.3], [-7.49, -0.89, 42.27], [-3.53, 2.94, 42.27], [-11.03, 3.22, 42.17], [-6.95, 7.13, 42.42], [-5.64, -1.63, 41.61], [-2.51, 4.61, 41.58], [-5.5, 5.93, 41.24], [-10.53, 5.04, 41.23], [-8.95, 0.26, 41.25], [-3.93, 1.22, 41.23], [-7.24, 3.09, 40.87], [-0.86, -0.06, 40.9], [-5.37, 2.32, 40.22], [-9.39, -1.52, 40.22], [-5.08, 7.72, 40.22], [-9.1, 3.88, 40.22], [-10.65, 0.94, 40.1], [-3.82, 5.26, 40.1], [-4.91, -0.4, 40.1], [-9.56, 6.6, 40.1], [-12.01, 5.33, 39.73], [-7.93, 1.39, 39.73], [-2.46, 0.87, 39.73], [-6.54, 4.81, 39.73], [-3.26, -0.87, 38.83], [-8.03, -2.46, 38.84], [-9.62, 2.31, 38.83], [-4.85, 3.9, 38.83], [-8.36, 5.37, 38.83], [-1.34, 2.42, 38.83], [-6.11, 0.83, 38.83], [-3.6, 6.96, 38.84], [-7.23, -0.72, 37.94], [-11.31, 3.22, 37.94], [-7.24, 6.92, 37.94], [-3.16, 2.98, 37.94], [-8.59, 3.67, 37.57], [-5.89, 2.53, 37.57], [-4.79, 8.19, 37.57], [-9.68, -1.99, 37.57], [-4.33, 5.47, 37.45], [-9.85, 6.13, 37.45], [-4.62, 0.07, 37.44], [-10.14, 0.73, 37.44], [-2.47, 4.69, 36.77], [-5.65, -1.67, 36.77], [-8.71, -0.42, 36.42], [-4.17, 1.85, 36.42], [-5.76, 6.62, 36.42], [-10.3, 4.35, 36.42], [-0.88, -0.08, 36.07], [-7.24, 3.1, 36.07], [-11.73, 5.5, 35.4], [-6.21, 4.84, 35.4], [-8.26, 1.36, 35.4], [-2.74, 0.7, 35.4], [-7.48, 7.3, 35.28], [-7.0, -1.1, 35.28], [-11.27, 2.78, 35.27], [-3.2, 3.42, 35.28], [-5.65, 2.15, 34.9], [-4.75, 7.75, 34.9], [-8.82, 4.05, 34.9], [-9.72, -1.55, 34.9], [-9.62, 2.31, 34.01], [-4.85, 3.9, 34.01], [-3.26, -0.87, 34.01], [-8.03, -2.46, 34.01], [-2.01, 2.19, 34.01], [-7.7, 5.6, 34.01], [-2.93, 7.19, 34.01], [-6.77, 0.6, 34.01], [-4.05, 5.64, 33.12], [-4.95, 0.04, 33.12], [-10.42, 0.56, 33.12], [-9.52, 6.16, 33.12], [-2.23, 0.49, 32.74], [-12.24, 5.71, 32.74], [-7.97, 1.84, 32.74], [-6.5, 4.36, 32.74], [-7.51, -0.89, 32.62], [-3.49, 2.95, 32.62], [-10.98, 3.25, 32.62], [-6.96, 7.09, 32.62], [-5.65, -1.69, 31.94], [-2.45, 4.69, 31.93], [-5.54, 5.95, 31.62], [-10.54, 5.02, 31.57], [-8.97, 0.29, 31.59], [-3.95, 1.15, 31.64], [-7.31, 3.12, 31.26], [-0.87, -0.11, 31.26], [-5.44, 2.32, 30.72], [-9.41, -1.52, 30.64], [-5.08, 7.7, 30.54], [-9.19, 3.84, 30.43], [-10.66, 0.95, 30.41], [-3.81, 5.28, 30.48], [-4.87, -0.42, 30.5], [-9.56, 6.56, 30.46], [-12.01, 5.27, 30.08], [-7.99, 1.43, 30.07], [-2.46, 0.83, 30.12], [-6.61, 4.85, 30.12], [-3.21, -0.87, 29.2], [-8.05, -2.41, 29.24], [-9.54, 2.32, 28.98], [-4.91, 3.89, 29.34], [-8.4, 5.31, 29.1], [-1.35, 2.33, 29.24], [-6.14, 0.86, 29.34], [-3.62, 6.97, 29.15], [-7.13, -0.72, 28.51], [-11.42, 3.12, 27.96], [-7.35, 6.96, 28.19], [-3.28, 2.87, 28.38], [-5.92, 2.59, 28.1], [-4.74, 8.17, 27.84], [-0.21, 0.97, 28.1], [-4.49, 5.37, 27.92], [-9.93, 6.22, 27.83], [-4.56, 0.13, 27.97], [-10.26, 0.58, 27.82], [-2.71, 4.48, 27.32], [-5.71, -1.39, 27.34], [-4.39, 1.75, 26.91], [-5.89, 6.56, 26.8], [-8.37, 3.61, 27.84]], "largest_force_eV_per_A": 0.058}, "notes_on_the_results": {"warnings": ["GaN's bare levels, and so the dipole, are those of its partly filled plane, and may be far from a real surface's. So may the line-up, where the crystals hardly bond.", "Sc₂O₃'s bare levels, and so the dipole, are those of its partly filled plane, and may be far from a real surface's. So may the line-up, where the crystals hardly bond.", "The joined cell has rearranged, moving an atom of Ga in GaN by 2.7 Å and an atom of O in Sc₂O₃ by 4.4 Å, and another search could end elsewhere."]}, "run_times": ["structure search with the learned potential PET-MAD and D3 (340 atoms): 2,565 s on 16 vCPUs (AMD EPYC).", "r²SCAN+rVV10 potentials and edges of a bulk crystal in our DFT code, 2 runs (2 to 40 atoms): 6 to 10 s each on 16 vCPUs (AMD EPYC, Intel Xeon).", "HSE06 band edges of a bulk crystal in our DFT code (2 atoms): 4 s on 16 vCPUs (AMD EPYC).", "HSE06 band edges of a bulk crystal in our DFT code (40 atoms): 41 s on 60 vCPUs (AMD EPYC).", "r²SCAN+rVV10 relaxation of a slab in our DFT code, 7 runs (160 to 340 atoms): 131 to 2,914 s each on 16 vCPUs (AMD EPYC).", "r²SCAN+rVV10 single point of a slab in our DFT code, 7 runs (160 to 340 atoms): 63 to 483 s each on 16 vCPUs (AMD EPYC)."]}